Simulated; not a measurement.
{"solid": "VI3", "about": "A crystal that was calculated as a possible film or rival in conductors' atomic layer deposition. It may be unstable, or no solid at these temperatures. It was relaxed from 3 structures of databases, of which the lowest goes on, with no shaking. At least one start is another compound's, with an element replaced. No other forms were searched, so this needn't be the lowest or the usual one.", "method": "Plane-wave PAW DFT, with no Hubbard U or spin–orbit coupling. rev-vdW-DF2 made the structures, and the other functionals are single points on those. Each energy had a search for lower electronic states, and is extrapolated to no smearing. optB88-vdW is close kin to rev-vdW-DF2, so their agreement shows little, and RPBE has no dispersion, which leaves layered and molecular crystals strained or unbound. Every functional's thermal terms come from rev-vdW-DF2's harmonic phonons (by phonopy), at a fixed volume, with no electronic, magnetic or configurational entropy. Melting, sublimation and other changes of phase are ignored.", "lab_check": "This sort of solid hasn't been checked against measurements here.", "formation_in_eV_an_atom": {"from": "solid V and I₂ as an ideal gas at 1 bar", "static_energy": {"rev-vdW-DF2": -0.786, "r²SCAN+rVV10": -1.009, "optB88-vdW": -0.866, "RPBE": -0.498}, "agreement_on_that": "The methods agree on the sign, and range over 0.51 eV an atom, or 65% of their mean.", "enthalpy_at_298_K": {"rev-vdW-DF2": -0.772, "r²SCAN+rVV10": -0.995, "optB88-vdW": -0.852, "RPBE": -0.483}, "free_energy_at_200_°C": {"rev-vdW-DF2": -0.484, "r²SCAN+rVV10": -0.707, "optB88-vdW": -0.564, "RPBE": -0.195}, "free_energy_at_300_°C": {"rev-vdW-DF2": -0.425, "r²SCAN+rVV10": -0.648, "optB88-vdW": -0.506, "RPBE": -0.137}, "free_energy_at_400_°C": {"rev-vdW-DF2": -0.367, "r²SCAN+rVV10": -0.59, "optB88-vdW": -0.448, "RPBE": -0.079}}, "in_rev-vdW-DF2": {"space_group": "R-3 (148)", "volume_in_Å³_an_atom": 34.25, "shortest_distances_in_Å": {"I–V": 2.747}, "structure": {"cell": {"a_Å": 7.705, "b_Å": 7.705, "c_Å": 7.705, "alpha": 53.478, "beta": 53.478, "gamma": 53.478}, "fractional_positions": "V 0.6668 0.6668 0.6668; V 0.3332 0.3332 0.3332; I 0.2713 0.9204 0.5685; I 0.9204 0.5685 0.2713; I 0.4315 0.7287 0.0796; I 0.0796 0.4315 0.7287; I 0.7287 0.0796 0.4315; I 0.5685 0.2713 0.9204"}, "other_forms": [{"space_group": "P3_112 (151)", "higher_by_eV_an_atom": 0.002}, {"space_group": "P6_3/mcm (193)", "higher_by_eV_an_atom": 0.0}], "phonons": {"atoms_in_the_supercell": 32, "highest_in_cm⁻¹_with_no_LO–TO_splitting": 212, "zero_point_energy_in_eV_an_atom": 0.019, "entropy_at_298_K_in_J/K_a_mole_of_formula_units": 185.8}}, "Kohn–Sham_gap_in_eV_on_the_k-mesh,_which_can_miss_the_band_edges_or_a_crossing": {"rev-vdW-DF2": 0.0, "r²SCAN+rVV10": 0.33, "optB88-vdW": 0.0, "RPBE": 0.0}, "moments_in_μB": {"rev-vdW-DF2": {"largest_on_an_atom": 2.07, "net_a_formula_unit": 2.0}, "r²SCAN+rVV10": {"largest_on_an_atom": 2.03, "net_a_formula_unit": 2.0}, "optB88-vdW": {"largest_on_an_atom": 2.08, "net_a_formula_unit": 2.0}, "RPBE": {"largest_on_an_atom": 2.09, "net_a_formula_unit": 2.0}}, "doubts": ["Only collinear magnetic orders that fit this cell were searched. Without a U these functionals describe such a salt's open d shells poorly."], "run_times": ["rev-vdW-DF2 relaxation of a crystal, 3 runs (8 to 24 atoms): 16 to 45 s each on 16 vCPUs (AMD EPYC).", "rev-vdW-DF2 single point, with a search for lower electronic states, 3 runs (8 to 24 atoms): 21 to 84 s each on 16 vCPUs (AMD EPYC).", "r²SCAN+rVV10 single point, with a search for lower electronic states (8 atoms): 225 s on 16 vCPUs (AMD EPYC).", "optB88-vdW single point, with a search for lower electronic states (8 atoms): 20 s on 16 vCPUs (AMD EPYC).", "RPBE single point, with a search for lower electronic states (8 atoms): 19 s on 16 vCPUs (AMD EPYC).", "rev-vdW-DF2 forces for phonopy's finite displacements, in the DFT code (32 atoms): 274 s on 16 vCPUs (AMD EPYC)."]}